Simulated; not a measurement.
{"material": "F-43m AlSb(110) on Cmcm BaPdS₂(110)", "family": "junctions of semiconductors and insulators", "design": {"substrate": "BaPdS2", "film": "AlSb", "fit": 1}, "method": "One abrupt interface between two stoichiometric slabs in vacuum, at 0 K, with the film strained to the substrate. Indices are on the axes of each space group's standard setting. Each crystal was relaxed beforehand in r²SCAN+rVV10 in VASP. The learned potential PET-MAD ranked its faces and endings, and with D3 chose the arrangement, and but for magnetic metals and some other magnets set the film's thinning and inner displacements and each slab's far face, which DFT holds as they are. r²SCAN+rVV10 in our DFT code (PAW, 480 eV, dipole correction) relaxed up to 6 Å on each side of the interface, and the same atoms of each slab alone, for up to three pairs of endings. The values are those of the pair with the highest work of separation less the cost of its two cuts, which is the potential's less what the bare slabs gain in DFT. Band edges are those of the unstrained bulk crystals in HSE06, plus any spin–orbit shift from r²SCAN in VASP, lined up by the atoms' potentials in each slab's middle, and followed to the interface along any field there.", "check_against_measurements": {"summary": "The valence offsets were compared with published measurements on 103 pairs, whatever face was measured, and the conduction offsets on 40, many of them derived from measured gaps. They were 0.91 and 0.93 eV off (root mean square). Half of the valence offsets were within 0.38 eV, but 19 missed by over 1 eV, and the worst by 3.9 eV. Sorted afterwards, those with a face that is said to be made neutral by a partly filled plane, or with a warning of a field, did no better than predicting no change, and those with a gap of over 6 eV were about 1.2 eV off. The work and the dipole are unchecked. About a fifth of the library was added after this comparison: most of its magnets, ordered alloys and semimetals, every crystal of over 24 atoms, and those with Pr, Nd or a noble gas.", "properties": {"valence offset": {"bar": "missed, with a mean error in a change of 0.92 eV, against a bar of 0.35 and 1.76 for predicting no change", "least_change_taken_as_resolved": "0.95 eV"}, "conduction offset": {"bar": "missed, with a mean error in a change of 0.70 eV, against a bar of 0.35 and 1.42 for predicting no change", "least_change_taken_as_resolved": "0.95 eV"}}}, "known_limit": "Our DFT code often warns that a k-mesh, which is shifted off Γ, lacks the crystal's symmetry. For 107 bulk crystals with that warning, the HSE06 gaps were within 0.1 eV of VASP's. Its effect on the slabs is untested.", "warnings": ["Nothing tests how far the two crystals would react in time, or whether this interface could be grown. Other faces, endings or oxygen contents can give very different values."], "caution": "Some of these results are doubtful; see the notes after them.", "substrate": {"formula": "BaPdS2", "space_group": "Cmcm", "lattice_lengths_A": [6.777, 10.667, 5.605], "face": "(110)", "cells_in_the_ending": 1, "outer_planes_before_relaxing": "BaS, S at 1.2 Å, Pd₂ at 2.0 Å, S at 2.8 Å", "on_the_relaxed_bare_face": "each element's outermost atom lies at a depth of 0.0 Å for S, 0.2 Å for Ba and 1.9 Å for Pd", "hse06_gap_eV": 1.2, "r2scan_rvv10_gap_without_spin_orbit_coupling_eV": 0.33, "spin_orbit_coupling_included": true, "bare_ionisation_energy_eV": 4.14, "bare_electron_affinity_eV": 2.94}, "film": {"formula": "AlSb", "space_group": "F-43m", "lattice_lengths_A": [6.165, 6.165, 6.165], "face": "(110)", "cells_in_the_ending": 1, "outer_planes_before_relaxing": "AlSb, AlSb at 2.2 Å", "on_the_relaxed_bare_face": "each element's outermost atom lies at a depth of 0.0 Å for Sb and 0.8 Å for Al", "note": "The lattice lengths are the unstrained crystal's, and the bare levels the strained film's.", "hse06_gap_eV": 1.55, "r2scan_rvv10_gap_without_spin_orbit_coupling_eV": 1.45, "spin_orbit_coupling_included": true, "bare_ionisation_energy_eV": 5.03, "bare_electron_affinity_eV": 3.47}, "fit": "4 cells of AlSb(110) on 3 of BaPdS₂(110), with [001] along [1-10], in 106.2 Å² and 184 atoms; the film is strained by +2.5% and −3.6% in the plane and −0.2% along its normal", "values": {"valence_offset_eV": 1.08, "conduction_offset_eV": 1.43, "work_of_separation_J_per_m2": 0.62, "shortest_distance_across_A": 2.36, "interface_dipole_eV": 1.97, "alignment": "staggered (type II), with the lower conduction edge in BaPdS₂ and the higher valence edge in AlSb"}, "standard_errors": {"valence_offset_eV": 0.2, "conduction_offset_eV": 0.2, "interface_dipole_eV": 0.2}, "definitions": {"valence_offset_eV": "The film's valence edge less the substrate's.", "conduction_offset_eV": "The film's conduction edge less the substrate's.", "work_of_separation_J_per_m2": "The energy to part the interface into two relaxed slabs, with the film still strained.", "shortest_distance_across_A": "The shortest distance between an atom of the substrate and one of the film.", "interface_dipole_eV": "How far joining raises the film's levels against the substrate's, from where a common vacuum level puts them.", "standard_errors": "Rough allowances for tied endings, a field in a slab, charge in r²SCAN's bands or a semimetal's gap on the k-mesh. They aren't statistical, and leave out the method's own error."}, "search": ["the learned potential PET-MAD, with D3's dispersion, relaxed 32 placings, and has a work of separation of 0.61 J/m² for this one", "BaPdS₂ ends, before relaxing and in one cell of its face, in BaS, S at 1.2 Å, Pd₂ at 2.0 Å, S at 2.8 Å", "AlSb ends, before relaxing and in one cell of its face, in AlSb, AlSb at 2.2 Å"], "other_endings": [], "bonding": "shortest distance across 2.36 Å (Al–S, the film's atom first); contacts within 1.17 times their covalent radii and 0.7 Å of both atoms' shortest: Al–S 3.8 per nm² at 2.36–2.39 Å, Sb–Ba 3.8 per nm² at 3.31–3.49 Å", "structure": {"cell_A": [[0.0, 6.319, 0.0], [-16.814, 0.0, 0.0], [0.0, 0.0, 60.48]], "symbols": "Ba S S Pd Pd S S Ba Ba S S Pd Pd S S Ba Ba S S Pd Pd S S Ba Ba S S Pd Pd S S Ba Ba S S Pd Pd S S Ba Ba S S Pd Pd S S Ba Ba S S Pd Pd S S Ba Ba S S Pd Pd S S Ba Ba S S Pd Pd S S Ba Ba S S Pd Pd S S Ba Ba S S Pd Pd S S Ba Ba S S Pd Pd S S Ba Al Sb Al Sb Al Sb Al Sb Al Sb Al Sb Al Sb Al Sb Al Sb Al Sb Al Sb Al Sb Al Sb Al Sb Al Sb Al Sb Al Sb Al Sb Al Sb Al Sb Al Sb Al Sb Al Sb Al Sb Al Sb Al Sb Al Sb Al Sb Al Sb Al Sb Al Sb Al Sb Al Sb Al Sb Al Sb Al Sb Al Sb Al Sb Al Sb Al Sb Al Sb Al Sb Al Sb Al Sb", "substrate_atoms": 96, "positions_from_the_learned_potential_A": [[-7.0, 1.13, 7.83], [-7.01, 4.35, 7.62], [-9.81, 6.27, 8.65], [-8.41, 4.51, 9.5], [-11.2, 4.5, 9.49], [-7.0, 2.8, 10.37], [-9.81, 4.59, 11.45], [-9.81, 1.38, 11.55], [-7.01, 4.12, 13.25], [-7.01, 0.94, 13.34], [-9.81, 2.68, 14.45], [-8.41, 0.95, 15.25], [-11.21, 0.95, 15.25], [-7.01, 5.54, 16.06], [-9.81, 0.96, 17.16], [-9.81, 4.1, 17.25], [-7.01, 0.49, 18.97], [-7.01, 3.63, 19.06], [-9.81, 5.36, 20.17], [-8.41, 3.63, 20.97], [-11.21, 3.63, 20.97], [-7.01, 1.9, 21.78], [-9.81, 3.64, 22.88], [-9.81, 0.46, 22.97], [-6.99, 3.23, 24.61], [-7.01, 0.04, 24.67], [-9.87, 1.82, 25.91], [-8.33, 0.11, 26.65], [-11.15, 0.33, 27.3], [-6.92, 4.71, 27.41], [-9.29, 0.46, 28.73], [-9.52, 3.62, 28.43], [-1.4, 1.13, 7.83], [-1.4, 4.35, 7.62], [-4.2, 6.27, 8.65], [-2.81, 4.51, 9.5], [-5.59, 4.5, 9.49], [-1.4, 2.8, 10.37], [-4.2, 4.59, 11.45], [-4.2, 1.38, 11.55], [-1.4, 4.12, 13.25], [-1.4, 0.94, 13.34], [-4.2, 2.68, 14.45], [-2.8, 0.95, 15.25], [-5.6, 0.95, 15.25], [-1.4, 5.54, 16.06], [-4.2, 0.96, 17.16], [-4.2, 4.1, 17.25], [-1.4, 0.49, 18.97], [-1.4, 3.63, 19.06], [-4.2, 5.36, 20.17], [-2.8, 3.63, 20.97], [-5.6, 3.63, 20.97], [-1.4, 1.9, 21.78], [-4.2, 3.64, 22.88], [-4.2, 0.46, 22.97], [-1.42, 3.22, 24.61], [-1.39, 0.03, 24.67], [-4.2, 1.88, 25.76], [-2.81, 0.14, 26.6], [-5.59, 0.13, 26.6], [-1.49, 4.71, 27.41], [-4.21, 0.29, 28.49], [-4.2, 3.5, 28.37], [-12.61, 1.13, 7.83], [-12.61, 4.35, 7.62], [-15.41, 6.27, 8.65], [-14.02, 4.51, 9.5], [-16.8, 4.5, 9.49], [-12.61, 2.8, 10.37], [-15.41, 4.59, 11.45], [-15.41, 1.38, 11.55], [-12.61, 4.12, 13.25], [-12.61, 0.94, 13.34], [-15.41, 2.68, 14.45], [-14.01, 0.95, 15.25], [0.0, 0.95, 15.25], [-12.61, 5.54, 16.06], [-15.41, 0.96, 17.16], [-15.41, 4.1, 17.25], [-12.61, 0.49, 18.97], [-12.61, 3.63, 19.06], [-15.41, 5.36, 20.17], [-14.01, 3.63, 20.97], [0.0, 3.63, 20.97], [-12.61, 1.9, 21.78], [-15.41, 3.64, 22.88], [-15.41, 0.46, 22.97], [-12.62, 3.06, 24.7], [-12.61, 6.17, 25.47], [-15.35, 1.82, 25.91], [-14.07, 0.33, 27.3], [-0.07, 0.1, 26.65], [-12.61, 5.46, 28.78], [-15.94, 0.46, 28.74], [-15.7, 3.62, 28.44], [-0.01, 0.97, 52.02], [-2.11, 2.27, 52.86], [-2.1, 3.6, 50.54], [-0.0, 5.22, 50.4], [-0.0, 0.48, 48.25], [-2.1, 2.1, 48.29], [-2.11, 3.62, 46.1], [-0.0, 5.23, 46.1], [-0.0, 0.46, 43.92], [-2.11, 2.07, 43.92], [-2.11, 3.62, 41.75], [-0.0, 5.23, 41.75], [-0.0, 0.46, 39.57], [-2.11, 2.07, 39.57], [-2.11, 3.62, 37.4], [-0.0, 5.23, 37.4], [-0.05, 0.42, 35.17], [-2.13, 2.08, 35.21], [-2.11, 3.57, 32.98], [-16.81, 5.17, 32.98], [-16.65, 0.69, 31.02], [-1.99, 2.18, 30.75], [-4.21, 0.97, 52.02], [-6.31, 2.27, 52.86], [-6.31, 3.6, 50.54], [-4.2, 5.22, 50.4], [-4.21, 0.48, 48.25], [-6.31, 2.1, 48.29], [-6.31, 3.62, 46.1], [-4.21, 5.23, 46.1], [-4.21, 0.46, 43.92], [-6.31, 2.07, 43.92], [-6.31, 3.62, 41.75], [-4.21, 5.23, 41.75], [-4.21, 0.46, 39.57], [-6.31, 2.07, 39.57], [-6.31, 3.62, 37.4], [-4.21, 5.23, 37.4], [-4.21, 0.41, 35.14], [-6.28, 2.08, 35.21], [-6.31, 3.56, 32.98], [-4.21, 5.21, 32.89], [-4.21, 0.71, 30.84], [-6.43, 2.18, 30.74], [-8.42, 0.97, 52.02], [-10.52, 2.27, 52.86], [-10.51, 3.6, 50.54], [-8.41, 5.22, 50.4], [-8.41, 0.48, 48.25], [-10.51, 2.1, 48.29], [-10.51, 3.62, 46.1], [-8.41, 5.23, 46.1], [-8.41, 0.46, 43.92], [-10.51, 2.07, 43.92], [-10.51, 3.62, 41.75], [-8.41, 5.23, 41.75], [-8.41, 0.46, 39.57], [-10.51, 2.07, 39.57], [-10.51, 3.62, 37.4], [-8.41, 5.23, 37.4], [-8.36, 0.42, 35.17], [-10.47, 2.02, 35.33], [-10.57, 3.63, 33.25], [-8.42, 5.17, 32.98], [-8.57, 0.68, 31.02], [-10.72, 2.13, 31.16], [-12.62, 0.97, 52.02], [-14.72, 2.27, 52.86], [-14.71, 3.6, 50.54], [-12.61, 5.22, 50.4], [-12.62, 0.48, 48.25], [-14.72, 2.1, 48.29], [-14.72, 3.62, 46.1], [-12.62, 5.23, 46.1], [-12.61, 0.46, 43.92], [-14.72, 2.07, 43.92], [-14.72, 3.62, 41.75], [-12.62, 5.23, 41.75], [-12.61, 0.46, 39.57], [-14.72, 2.07, 39.57], [-14.72, 3.62, 37.4], [-12.62, 5.23, 37.4], [-12.61, 0.49, 35.24], [-14.76, 2.03, 35.33], [-14.67, 3.64, 33.25], [-12.62, 5.25, 33.09], [-12.61, 0.35, 30.81], [-14.5, 2.12, 31.17]], "relaxed_positions_A": [[-7.0, 1.13, 7.83], [-7.01, 4.35, 7.62], [-9.81, 6.27, 8.65], [-8.41, 4.51, 9.5], [-11.2, 4.5, 9.49], [-7.0, 2.8, 10.37], [-9.81, 4.59, 11.45], [-9.81, 1.38, 11.55], [-7.01, 4.12, 13.25], [-7.01, 0.94, 13.34], [-9.81, 2.68, 14.45], [-8.41, 0.95, 15.25], [-11.21, 0.95, 15.25], [-7.01, 5.54, 16.06], [-9.81, 0.96, 17.16], [-9.81, 4.1, 17.25], [-7.01, 0.49, 18.97], [-7.01, 3.63, 19.06], [-9.81, 5.36, 20.17], [-8.41, 3.63, 20.97], [-11.21, 3.63, 20.97], [-7.01, 1.9, 21.78], [-9.81, 3.64, 22.88], [-9.81, 0.46, 22.97], [-6.99, 3.22, 24.64], [-7.01, 0.03, 24.66], [-9.9, 1.81, 25.91], [-8.35, 0.09, 26.63], [-11.14, 0.33, 27.32], [-6.91, 4.72, 27.42], [-9.26, 0.45, 28.73], [-9.51, 3.6, 28.43], [-1.4, 1.13, 7.83], [-1.4, 4.35, 7.62], [-4.2, 6.27, 8.65], [-2.81, 4.51, 9.5], [-5.59, 4.5, 9.49], [-1.4, 2.8, 10.37], [-4.2, 4.59, 11.45], [-4.2, 1.38, 11.55], [-1.4, 4.12, 13.25], [-1.4, 0.94, 13.34], [-4.2, 2.68, 14.45], [-2.8, 0.95, 15.25], [-5.6, 0.95, 15.25], [-1.4, 5.54, 16.06], [-4.2, 0.96, 17.16], [-4.2, 4.1, 17.25], [-1.4, 0.49, 18.97], [-1.4, 3.63, 19.06], [-4.2, 5.36, 20.17], [-2.8, 3.63, 20.97], [-5.6, 3.63, 20.97], [-1.4, 1.9, 21.78], [-4.2, 3.64, 22.88], [-4.2, 0.46, 22.97], [-1.42, 3.22, 24.64], [-1.4, 0.03, 24.66], [-4.2, 1.89, 25.77], [-2.81, 0.15, 26.59], [-5.6, 0.14, 26.59], [-1.5, 4.72, 27.42], [-4.2, 0.28, 28.48], [-4.2, 3.48, 28.38], [-12.61, 1.13, 7.83], [-12.61, 4.35, 7.62], [-15.41, 6.27, 8.65], [-14.02, 4.51, 9.5], [-16.8, 4.5, 9.49], [-12.61, 2.8, 10.37], [-15.41, 4.59, 11.45], [-15.41, 1.38, 11.55], [-12.61, 4.12, 13.25], [-12.61, 0.94, 13.34], [-15.41, 2.68, 14.45], [-14.01, 0.95, 15.25], [0.0, 0.95, 15.25], [-12.61, 5.54, 16.06], [-15.41, 0.96, 17.16], [-15.41, 4.1, 17.25], [-12.61, 0.49, 18.97], [-12.61, 3.63, 19.06], [-15.41, 5.36, 20.17], [-14.01, 3.63, 20.97], [0.0, 3.63, 20.97], [-12.61, 1.9, 21.78], [-15.41, 3.64, 22.88], [-15.41, 0.46, 22.97], [-12.61, 3.06, 24.74], [-12.61, 6.18, 25.52], [-15.33, 1.81, 25.91], [-14.08, 0.33, 27.32], [-0.06, 0.09, 26.63], [-12.61, 5.46, 28.79], [-15.97, 0.45, 28.73], [-15.71, 3.6, 28.43], [-0.01, 0.95, 52.02], [-2.11, 2.26, 52.86], [-2.1, 3.58, 50.54], [0.0, 5.2, 50.4], [-0.0, 0.46, 48.24], [-2.1, 2.08, 48.29], [-2.1, 3.61, 46.09], [-0.0, 5.22, 46.09], [-0.0, 0.45, 43.92], [-2.1, 2.06, 43.92], [-2.1, 3.61, 41.74], [-0.0, 5.22, 41.74], [-0.0, 0.45, 39.57], [-2.1, 2.06, 39.57], [-2.1, 3.61, 37.39], [-0.0, 5.22, 37.39], [-0.04, 0.42, 35.18], [-2.12, 2.06, 35.2], [-2.1, 3.56, 32.98], [-16.81, 5.17, 32.99], [-16.66, 0.67, 31.01], [-1.98, 2.18, 30.73], [-4.21, 0.95, 52.02], [-6.31, 2.26, 52.86], [-6.3, 3.58, 50.54], [-4.2, 5.2, 50.4], [-4.21, 0.46, 48.24], [-6.31, 2.08, 48.29], [-6.31, 3.61, 46.09], [-4.21, 5.22, 46.09], [-4.21, 0.45, 43.92], [-6.31, 2.06, 43.92], [-6.31, 3.61, 41.74], [-4.21, 5.22, 41.74], [-4.21, 0.45, 39.57], [-6.31, 2.06, 39.57], [-6.31, 3.61, 37.39], [-4.21, 5.22, 37.39], [-4.21, 0.41, 35.15], [-6.29, 2.06, 35.2], [-6.31, 3.56, 32.98], [-4.21, 5.21, 32.88], [-4.21, 0.69, 30.83], [-6.43, 2.18, 30.73], [-8.41, 0.95, 52.02], [-10.51, 2.26, 52.86], [-10.51, 3.58, 50.54], [-8.41, 5.2, 50.4], [-8.41, 0.46, 48.24], [-10.51, 2.08, 48.29], [-10.51, 3.61, 46.09], [-8.41, 5.22, 46.09], [-8.41, 0.45, 43.92], [-10.51, 2.06, 43.92], [-10.51, 3.61, 41.74], [-8.41, 5.22, 41.74], [-8.41, 0.45, 39.57], [-10.51, 2.06, 39.57], [-10.51, 3.61, 37.39], [-8.41, 5.22, 37.39], [-8.37, 0.42, 35.18], [-10.48, 2.01, 35.32], [-10.55, 3.61, 33.24], [-8.42, 5.17, 32.98], [-8.57, 0.67, 31.01], [-10.74, 2.12, 31.12], [-12.62, 0.95, 52.02], [-14.72, 2.26, 52.86], [-14.71, 3.58, 50.54], [-12.61, 5.2, 50.4], [-12.61, 0.46, 48.24], [-14.71, 2.08, 48.29], [-14.71, 3.61, 46.09], [-12.61, 5.22, 46.09], [-12.61, 0.45, 43.92], [-14.72, 2.06, 43.92], [-14.71, 3.61, 41.74], [-12.61, 5.22, 41.74], [-12.61, 0.45, 39.57], [-14.72, 2.06, 39.57], [-14.71, 3.61, 37.39], [-12.61, 5.22, 37.39], [-12.61, 0.47, 35.24], [-14.75, 2.01, 35.32], [-14.68, 3.61, 33.24], [-12.61, 5.22, 33.11], [-12.61, 0.31, 30.84], [-14.48, 2.11, 31.12]], "largest_force_eV_per_A": 0.035}, "notes_on_the_results": {"warnings": ["In r²SCAN's narrower gaps the two crystals' bands overlap, so charge that passes between them may make the offsets too small.", "The joined cell has rearranged, moving an atom of S in BaPdS₂ by 1.6 Å, and another search could end elsewhere."]}, "run_times": ["structure search with the learned potential PET-MAD and D3 (184 atoms): 254 s on 16 vCPUs (AMD EPYC).", "r²SCAN+rVV10 potentials and edges of a bulk crystal in our DFT code, 2 runs (2 to 8 atoms): 8 to 9 s each on 16 vCPUs (AMD EPYC, Intel Xeon).", "HSE06 band edges of a bulk crystal in our DFT code, 2 runs (2 to 8 atoms): 12 to 15 s each on 16 vCPUs (AMD EPYC).", "r²SCAN+rVV10 relaxation of a slab in our DFT code, 3 runs (88 to 184 atoms): 57 to 688 s each on 16 vCPUs (AMD EPYC).", "r²SCAN+rVV10 single point of a slab in our DFT code, 3 runs (88 to 184 atoms): 63 to 795 s each on 16 vCPUs (AMD EPYC, Intel Xeon)."]}